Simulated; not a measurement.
{"property": "nucleation of a metal on a surface: a small cluster, flat against heaped", "metal": "Pd", "atoms": 6, "substrate": "a free monolayer of MoS₂, with one top S in 16 missing", "series": ["Pd clusters on a free monolayer of MoS₂, with one top S in 16 missing, by the number of atoms", "Clusters of 6 atoms on a free monolayer of MoS₂, with one top S in 16 missing, by the metal", "Clusters of 6 Pd atoms, by the substrate"], "slab": "The sheet has the bulk crystal's lattice, and one atom is held so that it can't drift. Its cell has 47 atoms.", "method": "Plane-wave PAW DFT in our DFT code, with a dipole correction, a 2×2 k-mesh and 0.03 eV of Gaussian smearing, from which the energies are extrapolated to none. r²SCAN+rVV10 (cutoff 450 eV) chose the structures. PBEsol (420 eV) and rev-vdW-DF2 (420 eV) relaxed those again wherever they give a value, with no wider search. All are on r²SCAN+rVV10's lattice. HSE06+D3(BJ) (420 eV) gives single points on r²SCAN+rVV10's structures. In our DFT code each final energy had a search for lower electronic states with collinear spins, which doesn't try every magnetic order. There is no spin–orbit, zero-point or thermal term, and no vibrations were calculated. The free atom is in each method's lowest state, which needn't be the real atom's.", "search": "The learned potentials PET-MAD-S v1.6.0 and PET-OMat-S v1.0.0 (with D3) and a third one relaxed 510 random, grown and altered starts, and any that split or came within 4.3 Å of its periodic image was dropped. r²SCAN+rVV10 at 450 eV on a 1×1 k-mesh shifted off Γ began to relax 22 of their low structures, and went on with 6, of which 3 had the full settings. A potential also chose some of the relaxations' steps, but every structure here ends on DFT's own forces (at most 0.06 eV/Å, or 0.08 in the other relaxed methods).", "definitions": "A cluster is heaped if an atom sits on top of others, or stands over 1.2 Å above one and clearly further from the slab, so an upright one counts. Any other is called flat, and can be tilted, puckered or even three-dimensional. Either may be a saddle. One under which a bond of the slab has parted counts apart, as reacted. Reactions, alloying and defects weren't searched for. But for their difference, the energies are of the lower of flat and heaped, and a positive binding is a gain.", "known_errors": "This method missed our own marks against measurements. In r²SCAN+rVV10, dimers' binding on metals had a median error of 47% (0.09 eV; always guessing the measured median gives 34%), too strong in 6 of 14, with the right sign in 10 of 11 changes over 0.1 eV. Lone atoms' binding, nearly all on metals, had a median error of 26% (0.53 eV; always guessing the measured median gives 15%), too strong in 21 of 26, with the right sign in 48 of 62 changes over 0.1 eV. Whether the flat cluster of six is the lower gave the observed wetting in 50 of 59 pairs, and wrongly said 'wets' in 9 and 'does not wet' in 0, while guessing that metals alone are wetted gets 50. No nitride, silica or passivated face was among these. A search of twice the effort from another seed, on 25 random pairs of this sort, ended over 0.1 eV lower for 8 of 129 structures and as much higher for 1 (by at most 1.2 eV, or 11% of that one's binding against free atoms). It found 6 forms that the first hadn't, and missed 3. With a denser mesh (and a metal one layer thicker) or a wider sheet, the binding per atom of 12 clusters of four against free atoms moved by at most 0.09 eV (2%). Heaped less flat moved by at most 0.11 eV (10% of its mean size), but for one case whose new search missed the lowest heap, by 2.0 eV.", "doubts": ["The lone adatom sits in the cell's one vacancy, so a binding against lone adatoms or smaller clusters sets one cluster on one vacancy against parts that each have their own. It's far weaker than the binding of an atom that arrives over the perfect sheet, and a negative value doesn't mean that the atoms repel.", "Bulk Pd is magnetic in r²SCAN+rVV10, which the real metal isn't.", "Some of these results are doubtful; see the notes after them."], "note": "Its flat form's atoms differ in height by 1.7 Å, so that form isn't a level layer.", "energies_eV": {"heaped less flat, for the whole cluster (positive if flat is lower)": {"r²SCAN+rVV10": -0.81, "PBEsol": -0.31, "rev-vdW-DF2": -0.81, "HSE06+D3(BJ)": -0.5}, "binding per atom, against lone adatoms": {"r²SCAN+rVV10": -1.13, "PBEsol": -1.11, "rev-vdW-DF2": -1.1, "HSE06+D3(BJ)": -1.35}, "binding of the last atom, against a lone adatom": {"r²SCAN+rVV10": -0.53, "PBEsol": -0.86, "rev-vdW-DF2": -0.63}, "energy per atom over the bulk metal": {"r²SCAN+rVV10": 1.01, "PBEsol": 0.98, "rev-vdW-DF2": 0.93}, "binding per atom, against free atoms": {"r²SCAN+rVV10": 3.43, "PBEsol": 3.47, "rev-vdW-DF2": 3.09, "HSE06+D3(BJ)": 2.96}, "binding against two clusters, of 4 and 2 atoms": {"r²SCAN+rVV10": -0.12, "PBEsol": -0.43, "rev-vdW-DF2": -0.17, "HSE06+D3(BJ)": -0.79}, "binding against two clusters, of 3 and 3 atoms": {"r²SCAN+rVV10": 0.11, "PBEsol": -0.17, "rev-vdW-DF2": 0.06}}, "agreement_on_the_sign": {"heaped less flat, for the whole cluster (positive if flat is lower)": "all 4 methods agree", "binding per atom, against lone adatoms": "all 4 methods agree"}, "structures_in_r²SCAN+rVV10": {"surface_cell_ang": [[12.69, 0.0], [-6.35, 10.99]], "flat": {"shape": "three-dimensional", "raised_atoms": 0, "distances_between_neighbours_ang": [2.67, 2.69, 2.71, 2.73, 2.76, 2.8, 2.83, 2.91, 2.94], "each_atom's_nearest_in_the_slab_ang": ["S 2.35", "S 2.29, S 2.45", "Mo 2.64, Mo 2.66, Mo 2.69", "S 2.23, S 2.48", "S 2.30, S 2.33, S 2.47", "S 2.32, S 2.36, S 2.40"], "heights_over_the_clean_slab's_highest_atom_but_H_ang": [2.06, 1.71, 0.33, 1.63, 1.43, 1.41], "largest_move_of_a_slab_atom_but_H_ang": 0.15, "bader_charge_e": 0.29, "atoms'_Hirshfeld_moments_muB": [0.0, 0.0, 0.0, 0.0, 0.0, 0.0], "moment_of_the_cell_muB": 0.0, "highest_filled_and_lowest_empty_level_on_the_mesh_from_the_vacuum_eV": [-4.87, -4.05], "binding_within_the_cluster_lifted_off_and_frozen_eV": 10.1, "binding_of_that_frozen_cluster_to_the_slab_eV": 9.65, "distance_to_its_periodic_image_ang": 7.5, "atoms_from_its_middle_ang": ["Pd -0.17 -0.36 0.63", "Pd -2.04 1.57 0.28", "Pd -2.18 -0.79 -1.10", "Pd 0.71 2.22 0.20", "Pd 1.14 -2.61 0.00", "Pd 2.54 -0.03 -0.02"], "nearest_slab_atoms_ang": ["S -0.66 1.87 -1.52", "S 0.87 -0.82 -1.42", "S 2.69 -3.65 -1.40", "S 4.28 -0.89 -1.37", "S 2.63 1.97 -1.34", "S -3.72 1.87 -1.48", "S -0.64 -3.58 -1.40", "Mo -0.62 0.07 -3.04", "Mo -3.76 0.07 -3.06", "Mo -2.16 -2.67 -3.02", "Mo 2.61 0.08 -2.92", "S 1.01 4.68 -1.41", "Mo 1.01 -2.69 -2.96", "S -5.25 -0.85 -1.45", "S -3.72 -3.53 -1.44", "Mo 1.03 2.84 -2.98"]}, "heaped": {"shape": "three-dimensional", "raised_atoms": 1, "distances_between_neighbours_ang": [2.59, 2.59, 2.61, 2.61, 2.61, 2.62, 2.62, 2.62, 2.65, 2.65, 2.92, 2.92], "each_atom's_nearest_in_the_slab_ang": ["Mo 2.59, Mo 2.61, Mo 2.61", "S 4.84", "S 2.34", "S 2.34", "S 2.34", "S 2.34"], "heights_over_the_clean_slab's_highest_atom_but_H_ang": [0.18, 3.69, 1.95, 1.95, 1.95, 1.95], "largest_move_of_a_slab_atom_but_H_ang": 0.12, "bader_charge_e": 0.15, "atoms'_Hirshfeld_moments_muB": [0.0, 0.5, 0.3, 0.3, 0.3, 0.3], "moment_of_the_cell_muB": 2.0, "highest_filled_and_lowest_empty_level_on_the_mesh_from_the_vacuum_eV": [-5.07, -4.52], "binding_within_the_cluster_lifted_off_and_frozen_eV": 12.85, "binding_of_that_frozen_cluster_to_the_slab_eV": 7.71, "distance_to_its_periodic_image_ang": 8.9, "atoms_from_its_middle_ang": ["Pd 0.01 0.01 -1.77", "Pd -0.01 0.00 1.74", "Pd 1.91 -0.39 0.01", "Pd 0.61 1.85 0.00", "Pd -0.62 -1.85 0.01", "Pd -1.91 0.39 0.01"], "nearest_slab_atoms_ang": ["S -3.10 0.03 -1.97", "S -1.52 -2.71 -1.97", "S 3.09 -0.03 -1.99", "S 1.52 2.69 -1.99", "Mo 1.59 0.92 -3.60", "Mo 0.01 -1.85 -3.61", "Mo -1.59 0.93 -3.61", "S -1.57 2.71 -2.00", "S 1.57 -2.72 -2.00", "S 0.00 0.00 -5.12"]}}, "states_in_HSE06+D3(BJ)": {"flat": {"moment_of_the_cell_muB": 0.0, "highest_filled_and_lowest_empty_level_on_the_mesh_from_the_vacuum_eV": [-5.12, -3.77]}, "heaped": {"moment_of_the_cell_muB": 2.0, "highest_filled_and_lowest_empty_level_on_the_mesh_from_the_vacuum_eV": [-5.52, -3.97]}, "clean slab": {"band_edges_from_the_vacuum_on_a_3x3_mesh_through_Gamma_eV": [-6.25, -4.62]}, "D3's_part_of_heaped_less_flat_which_can_jump_with_coordination_eV": 0.49}, "lone_adatom": {"binding_against_the_free_atom_eV": {"r²SCAN+rVV10": 4.56, "PBEsol": 4.58, "rev-vdW-DF2": 4.2, "HSE06+D3(BJ)": 4.32}, "in_r²SCAN+rVV10": {"each_atom's_nearest_in_the_slab_ang": ["Mo 2.65, Mo 2.65, Mo 2.65"], "heights_over_the_clean_slab's_highest_atom_but_H_ang": [0.29], "largest_move_of_a_slab_atom_but_H_ang": 0.08, "bader_charge_e": -0.16, "atoms'_Hirshfeld_moments_muB": [0.0], "moment_of_the_cell_muB": 0.0, "highest_filled_and_lowest_empty_level_on_the_mesh_from_the_vacuum_eV": [-5.88, -4.36]}}, "free_atom's_unpaired_electrons": {"r²SCAN+rVV10": 0.0, "PBEsol": 0.0, "rev-vdW-DF2": 0.0, "HSE06+D3(BJ)": 0.0, "r²SCAN+rVV10 in VASP": 0.0}, "bulk_metal_cohesive_energy_eV": {"r²SCAN+rVV10": 4.44, "PBEsol": 4.44, "rev-vdW-DF2": 4.02}, "clean_slab_in_r²SCAN+rVV10": {"band_edges_from_the_vacuum_on_a_3x3_mesh_through_Gamma_eV": [-6.02, -4.85]}, "other_runs": "Those of the lone adatom, the clean slab and the other references are in this pair's record of two atoms, and each smaller cluster's in its own.", "notes_on_the_results": {"doubts": ["The program questioned the state or energy of the lone adatom in HSE06+D3(BJ) (dispersion_reference_change)."]}, "run_times": ["relaxations with a learned potential, and not DFT, 5 runs (53 atoms): 1 to 28 s each on one shared H100.", "search for a cluster's structures on the learned potential PET-MAD-S v1.6.0 (53 atoms): 233 s on 8 vCPUs (Intel Xeon).", "search for a cluster's structures on the learned potential PET-OMat-S v1.0.0 (53 atoms): 265 s on 8 vCPUs (AMD EPYC).", "r²SCAN+rVV10 points of a first look at a cluster, in our DFT code, 10 runs (53 atoms): 69 to 214 s each on 8 vCPUs (AMD EPYC, AMD EPYC 9755, Intel Xeon).", "r²SCAN+rVV10 points of a first look at a cluster (first steps chosen on PET-MAD-S v1.6.0, corrected to them), in our DFT code, 7 runs (53 atoms): 82 to 246 s each on 8 vCPUs (AMD EPYC, AMD EPYC 9755, Intel Xeon).", "r²SCAN+rVV10 points of a first look at a cluster (first steps chosen on PET-OMat-S v1.0.0, corrected to them), in our DFT code, 5 runs (53 atoms): 69 to 235 s each on 8 vCPUs (AMD EPYC, AMD EPYC 9755, Intel Xeon).", "r²SCAN+rVV10 points that relax a cluster, in our DFT code, 4 runs (53 atoms): 43 to 169 s each on 8 vCPUs (AMD EPYC, AMD EPYC 9755, Intel Xeon).", "r²SCAN+rVV10 points that relax a cluster (first steps chosen on PET-MAD-S v1.6.0, corrected to them), in our DFT code (53 atoms): 47 s on 8 vCPUs (Intel Xeon).", "r²SCAN+rVV10 points that relax a cluster (first steps chosen on PET-OMat-S v1.0.0, corrected to them), in our DFT code (53 atoms): 153 s on 8 vCPUs (AMD EPYC).", "r²SCAN+rVV10 points that relax a cluster, with the search for lower states, in our DFT code, 2 runs (53 atoms): 184 to 353 s each on 16 vCPUs (AMD EPYC).", "r²SCAN+rVV10 points that relax a cluster, with the search for lower states (first steps chosen on PET-MAD-S v1.6.0, corrected to them), in our DFT code (53 atoms): 313 s on 16 vCPUs (Intel Xeon 6975P-C).", "PBEsol points that relax a cluster, with the search for lower states (first steps chosen on PET-MAD-S v1.6.0, corrected to them), in our DFT code (53 atoms): 140 s on 16 vCPUs (Intel Xeon 6975P-C).", "rev-vdW-DF2 points that relax a cluster, with the search for lower states (first steps chosen on PET-MAD-S v1.6.0, corrected to them), in our DFT code (53 atoms): 243 s on 16 vCPUs (Intel Xeon Platinum 8488C).", "HSE06+D3(BJ) single point of a cluster on its slab, with the search for lower states, in our DFT code, 2 runs (53 atoms): 43 to 51 s each on one H100.", "r²SCAN+rVV10 single points of a cluster lifted off its slab, with the search for lower states, in our DFT code, 2 runs (6 atoms): 167 to 241 s each on 8 vCPUs (AMD EPYC 9755).", "PBEsol points that relax a cluster, with the search for lower states, in our DFT code (53 atoms): 687 s on 16 vCPUs (AMD EPYC 9755).", "rev-vdW-DF2 points that relax a cluster, with the search for lower states, in our DFT code (53 atoms): 1,263 s on 16 vCPUs (AMD EPYC 9755)."]}